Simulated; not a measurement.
{"formula": "Y2NiGa10", "space_group": "I4/mmm", "property": "orbital make-up of the electronic states", "method": {"name": "r²SCAN, with Löwdin's projections of the states", "program": "our DFT code", "known_error": "In our tests on 61 crystals, our DFT code and VASP agreed within 0.05 eV on a centre and 1 point on a share nine times in ten, but another choice of orbitals often changes a share by 10 to 60% of itself, and typically moves a centre by 0.1 eV, or by 0.3 for an early metal's d and 0.7 for a metal's p."}, "notes": ["Our DFT code projects the states on free atoms' orbitals, made orthogonal by Löwdin's method, and our own script averages over energy, so counts and shares are approximate.", "A shell's centre is the mean energy of the middle 80% of its filled states, over all its element's atoms, and its marks are the means around their 10% and 90% points. Its count includes its share of the bonds, so a formally empty shell has one too.", "Energies are from the Fermi level, and states are counted down to −12 eV, or −17 for Y 4d, Ga 4s and Ga 4p. A shell may have gaps between its marks, so its centre is a mean and needn't be a level. Weight in a distant band can pull a mark far out, and the centre too.", "Densities of states are of both spins, and are converged to about 5%, except beside narrow peaks and in dips. Those at the Fermi level are averaged over about 0.1 eV, so beside a steep edge they take in its tail.", "The rest of the states lies in shells that aren't named, such as most elements' outer s, or in no orbital, as between the atoms. Most metals' empty p shells aren't projected on, so their neighbours' counts and shares take in part of that weight.", "The d shell of Y is wide enough to take in part of the neighbours' states, so its weight in the filled states and at the Fermi level can be too high."], "structure": {"cell": {"a": 4.249, "c": 26.123}, "sites": [["Y", "4e", 0, 0, 0.1377], ["Ni", "2a", 0, 0, 0], ["Ga", "4d", 0, 0.5, 0.25], ["Ga", "4e", 0, 0, 0.3045], ["Ga", "4e", 0, 0, 0.3956], ["Ga", "8g", 0, 0.5, 0.0486]], "relaxed_in": "r²SCAN", "starting_structure": "a guess, made by putting other elements into another crystal's structure, and relaxing or resizing it with learned potentials"}, "values": {"filled_shells": {"Y 4d": {"electrons_per_atom": 2.0, "centre_eV": -3.02, "lower_mark_eV": -7.8, "upper_mark_eV": -0.7}, "Ni 3d": {"electrons_per_atom": 8.9, "centre_eV": -2.52, "lower_mark_eV": -3.8, "upper_mark_eV": -1.6}, "Ga 4s": {"electrons_per_atom": 1.0, "centre_eV": -7.33, "lower_mark_eV": -10.9, "upper_mark_eV": -2.5}, "Ga 4p": {"electrons_per_atom": 2.2, "centre_eV": -4.22, "lower_mark_eV": -9.2, "upper_mark_eV": -1.2}}, "states_at_the_fermi_level_per_eV_per_atom": 0.2, "mean_states_per_eV_per_atom_in_ranges_from_the_fermi_level": {"−1.5 to 0 eV": 0.28, "−0.3 to 0 eV": 0.18, "0 to 0.3 eV": 0.21, "0 to 1.5 eV": 0.46}, "shares_at_the_fermi_level_percent": {"Ga 4p": 46, "Ga 4s": 21, "Y 4d": 18, "Ni 3d": 11, "the rest": 4}, "states_at_the_fermi_level_per_eV_per_atom_of_its_element": {"Y 4d": 0.23, "Ni 3d": 0.28, "Ga 4s": 0.055, "Ga 4p": 0.12}}, "ground_state": {"method": "r²SCAN", "program": "our DFT code", "energy_above_hull_meV_per_atom": 38, "magnetic_order": "none"}, "notes_on_the_results": {"notes": ["Within 1.5 eV of the Fermi level the density of states, per eV and atom and averaged over about 0.1 eV, is highest (0.67) at +1.00 eV. Within 1.5 eV of the Fermi level it is lowest (0.18) at −0.10 eV."]}, "run_times": {"this_property": ["Our DFT code, r²SCAN single point with density of states (13 atoms, 9×9×9 k-mesh, 16×16×16 k-mesh for the density of states): 46 s on 16 vCPUs (AMD EPYC)."]}}